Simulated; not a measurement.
{"material": "Ia-3 Sc₂O₃(100) on I4₁/a ZrGeO₄(001)", "family": "junctions of semiconductors and insulators", "design": {"substrate": "ZrGeO4", "film": "Sc2O3", "fit": 1}, "method": "One abrupt interface between two stoichiometric slabs in vacuum, at 0 K, with the film strained to the substrate. Indices are on the axes of each space group's standard setting. Each crystal was relaxed beforehand in r²SCAN+rVV10 in VASP. The learned potential PET-MAD ranked its faces and endings, and with D3 chose the arrangement, and but for magnetic metals and some other magnets set the film's thinning and inner displacements and each slab's far face, which DFT holds as they are. r²SCAN+rVV10 in our DFT code (PAW, 480 eV, dipole correction) relaxed up to 6 Å on each side of the interface, and the same atoms of each slab alone, for up to three pairs of endings. The values are those of the pair with the highest work of separation less the cost of its two cuts, which is the potential's less what the bare slabs gain in DFT. Band edges are those of the unstrained bulk crystals in HSE06, plus any spin–orbit shift from r²SCAN in VASP, lined up by the atoms' potentials in each slab's middle, and followed to the interface along any field there.", "check_against_measurements": {"summary": "The valence offsets were compared with published measurements on 103 pairs, whatever face was measured, and the conduction offsets on 40, many of them derived from measured gaps. They were 0.91 and 0.93 eV off (root mean square). Half of the valence offsets were within 0.38 eV, but 19 missed by over 1 eV, and the worst by 3.9 eV. Sorted afterwards, those with a face that is said to be made neutral by a partly filled plane, or with a warning of a field, did no better than predicting no change, and those with a gap of over 6 eV were about 1.2 eV off. The work and the dipole are unchecked. About a fifth of the library was added after this comparison: most of its magnets, ordered alloys and semimetals, every crystal of over 24 atoms, and those with Pr, Nd or a noble gas.", "properties": {"valence offset": {"bar": "missed, with a mean error in a change of 0.92 eV, against a bar of 0.35 and 1.76 for predicting no change", "least_change_taken_as_resolved": "0.95 eV"}, "conduction offset": {"bar": "missed, with a mean error in a change of 0.70 eV, against a bar of 0.35 and 1.42 for predicting no change", "least_change_taken_as_resolved": "0.95 eV"}}}, "known_limit": "Our DFT code often warns that a k-mesh, which is shifted off Γ, lacks the crystal's symmetry. For 107 bulk crystals with that warning, the HSE06 gaps were within 0.1 eV of VASP's. Its effect on the slabs is untested.", "warnings": ["Only those faces of Sc₂O₃ that have small cells were tried, so it may have one of lower energy.", "Nothing tests how far the two crystals would react in time, or whether this interface could be grown. Other faces, endings or oxygen contents can give very different values."], "caution": "Some of these results are doubtful; see the notes after them.", "substrate": {"formula": "ZrGeO4", "space_group": "I4_1/a", "lattice_lengths_A": [4.869, 4.869, 10.553], "face": "(001)", "cells_in_the_ending": 1, "outer_planes_before_relaxing": "O₂, ZrGe at 0.9 Å, O₂ at 1.7 Å, O₂ at 2.6 Å", "on_the_relaxed_bare_face": "each element's outermost atom lies at a depth of 0.0 Å for O, 0.7 Å for Ge and 1.0 Å for Zr", "hse06_gap_eV": 5.82, "r2scan_rvv10_gap_without_spin_orbit_coupling_eV": 4.63, "spin_orbit_coupling_included": true, "bare_ionisation_energy_eV": 8.81, "bare_electron_affinity_eV": 2.99}, "film": {"formula": "Sc2O3", "space_group": "Ia-3", "lattice_lengths_A": [9.841, 9.841, 9.841], "face": "(100)", "cells_in_the_ending": 1, "outer_planes_before_relaxing": "O₂, Sc₂ at 1.2 Å, Sc₂ at 1.5 Å, O₆ at 2.3 Å (the cut goes through a plane of O₈, and leaves it partly filled, with O₂)", "on_the_relaxed_bare_face": "each element's outermost atom lies at a depth of 0.0 Å for O and 1.1 Å for Sc", "note": "The lattice lengths are the unstrained crystal's, and the bare levels the strained film's.", "hse06_gap_eV": 5.69, "r2scan_rvv10_gap_without_spin_orbit_coupling_eV": 4.42, "spin_orbit_coupling_included": false, "bare_ionisation_energy_eV": 7.88, "bare_electron_affinity_eV": 2.2}, "fit": "1 cell of Sc₂O₃(100) on 4 of ZrGeO₄(001), with [010] along [100], in 94.8 Å² and 328 atoms; the film is strained by −1.1% and −1.1% in the plane and +0.9% along its normal", "values": {"valence_offset_eV": 0.38, "conduction_offset_eV": 0.24, "work_of_separation_J_per_m2": 1.68, "shortest_distance_across_A": 2.02, "interface_dipole_eV": -0.55, "alignment": "staggered (type II), with the lower conduction edge in ZrGeO₄ and the higher valence edge in Sc₂O₃"}, "standard_errors": {}, "definitions": {"valence_offset_eV": "The film's valence edge less the substrate's.", "conduction_offset_eV": "The film's conduction edge less the substrate's.", "work_of_separation_J_per_m2": "The energy to part the interface into two relaxed slabs, with the film still strained.", "shortest_distance_across_A": "The shortest distance between an atom of the substrate and one of the film.", "interface_dipole_eV": "How far joining raises the film's levels against the substrate's, from where a common vacuum level puts them."}, "search": ["the learned potential PET-MAD, with D3's dispersion, relaxed 64 placings of 2 pairs of endings, and has a work of separation of 1.79 J/m² for this one", "ZrGeO₄ ends, before relaxing and in one cell of its face, in O₂, ZrGe at 0.9 Å, O₂ at 1.7 Å, O₂ at 2.6 Å", "Sc₂O₃ ends, before relaxing and in one cell of its face, in O₂, Sc₂ at 1.2 Å, Sc₂ at 1.5 Å, O₆ at 2.3 Å (the cut goes through a plane of O₈, and leaves it partly filled, with O₂)"], "other_endings": ["in the same DFT with Sc₂O₃ ending in O, Sc₂ at 1.2 Å, Sc₂ at 1.5 Å, O₇ at 2.3 Å (the cut goes through a plane of O₈, and leaves it partly filled, with O), which ranks 0.41 J/m² behind: valence offset +2.43 eV, conduction offset +2.29 eV, dipole −0.26 eV and work of separation 1.38 J/m², with a bare ionisation energy of 6.12 eV for Sc₂O₃ and O–Ge nearest across (its joined cell's furthest atom, of O, moved 0.49 Å)"], "bonding": "shortest distance across 2.02 Å (O–Ge, the film's atom first); contacts within 1.17 times their covalent radii and 0.7 Å of both atoms' shortest: O–Ge 2.1 per nm² at 2.02–2.03 Å, Sc–O 6.3 per nm² at 2.09–2.49 Å, O–Zr 2.1 per nm² at 2.13 Å", "structure": {"cell_A": [[9.737, 0.0, 0.0], [0.0, 9.737, 0.0], [0.0, 0.0, 53.76]], "symbols": "O O Zr Ge O O O O Zr Ge O O O O Zr Ge O O O O Zr Ge O O O O Zr Ge O O O O Zr Ge O O O O Zr Ge O O O O Zr Ge O O O O Zr Ge O O O O Zr Ge O O O O Zr Ge O O O O Zr Ge O O O O Zr Ge O O O O Zr Ge O O O O Zr Ge O O O O Zr Ge O O O O Zr Ge O O O O Zr Ge O O O O Zr Ge O O O O Zr Ge O O O O Zr Ge O O O O Zr Ge O O O O Zr Ge O O O O Zr Ge O O O O Zr Ge O O O O Zr Ge O O O O Zr Ge O O O O Zr Ge O O O O Sc Sc Sc Sc O O O O O O O O O O Sc Sc Sc Sc Sc Sc Sc Sc O O O O O O O O O O O O Sc Sc Sc Sc Sc Sc Sc Sc O O O O O O O O O O O O Sc Sc Sc Sc Sc Sc Sc Sc O O O O O O O O O O O O Sc Sc Sc Sc Sc Sc Sc Sc O O O O O O O O O O O O Sc Sc Sc Sc Sc Sc Sc Sc O O O O O O O O O O O O Sc Sc Sc Sc Sc Sc Sc Sc O O O O O O O O O O O O Sc Sc Sc Sc Sc Sc Sc Sc O O O O O O O O O O Sc Sc Sc Sc O O", "substrate_atoms": 168, "positions_from_the_learned_potential_A": [[3.82, 3.63, 6.86], [1.04, 1.23, 6.86], [2.43, 2.43, 7.82], [9.74, 9.74, 7.6], [3.62, 0.88, 8.53], [1.25, 3.98, 8.53], [1.32, 1.59, 9.56], [3.55, 3.28, 9.56], [2.43, 4.87, 10.38], [4.87, 2.43, 10.39], [0.84, 3.74, 11.24], [4.03, 1.13, 11.24], [1.59, 1.14, 12.16], [3.27, 3.73, 12.16], [0.0, 0.0, 13.03], [2.43, 2.43, 13.03], [1.14, 3.27, 13.9], [3.73, 1.59, 13.9], [3.73, 4.03, 14.8], [1.14, 0.84, 14.8], [0.0, 2.43, 15.67], [2.43, 0.0, 15.67], [3.27, 1.3, 16.54], [1.59, 3.57, 16.54], [4.03, 3.57, 17.44], [0.84, 1.3, 17.44], [2.43, 2.43, 18.31], [0.0, 0.0, 18.31], [3.57, 0.84, 19.17], [1.3, 4.03, 19.17], [1.31, 1.6, 20.13], [3.6, 3.27, 20.03], [2.44, 4.87, 20.89], [4.87, 2.45, 20.94], [0.81, 3.82, 21.74], [4.06, 1.09, 21.77], [1.65, 1.18, 22.87], [3.28, 3.62, 22.57], [0.06, 0.06, 23.46], [2.56, 2.54, 23.82], [1.05, 3.27, 24.38], [3.78, 1.36, 24.55], [3.82, 8.5, 6.86], [1.04, 6.1, 6.86], [2.43, 7.3, 7.82], [9.74, 4.87, 7.6], [3.62, 5.75, 8.53], [1.25, 8.85, 8.53], [1.32, 6.46, 9.56], [3.55, 8.14, 9.56], [2.43, 9.74, 10.38], [4.87, 7.3, 10.39], [0.84, 8.61, 11.24], [4.03, 6.0, 11.24], [1.59, 6.01, 12.16], [3.27, 8.6, 12.16], [0.0, 4.87, 13.03], [2.43, 7.3, 13.03], [1.14, 8.14, 13.9], [3.73, 6.46, 13.9], [3.73, 8.9, 14.8], [1.14, 5.71, 14.8], [0.0, 7.3, 15.67], [2.43, 4.87, 15.67], [3.27, 6.17, 16.54], [1.59, 8.44, 16.54], [4.03, 8.44, 17.44], [0.84, 6.17, 17.44], [2.43, 7.3, 18.31], [0.0, 4.87, 18.31], [3.57, 5.71, 19.17], [1.3, 8.9, 19.17], [1.27, 6.47, 20.03], [3.56, 8.14, 20.12], [2.44, 9.74, 20.97], [4.86, 7.27, 20.94], [0.81, 8.65, 21.77], [4.06, 5.92, 21.73], [1.59, 6.12, 22.57], [3.21, 8.56, 22.86], [0.14, 4.89, 23.5], [2.31, 7.2, 23.83], [1.1, 8.38, 24.55], [3.83, 6.48, 24.36], [8.69, 3.63, 6.86], [5.91, 1.23, 6.86], [7.3, 2.43, 7.82], [4.87, 9.74, 7.6], [8.49, 0.88, 8.53], [6.12, 3.98, 8.53], [6.19, 1.59, 9.56], [8.42, 3.28, 9.56], [7.3, 4.87, 10.38], [9.74, 2.43, 10.39], [5.71, 3.74, 11.24], [8.89, 1.13, 11.24], [6.46, 1.14, 12.16], [8.14, 3.73, 12.16], [4.87, 0.0, 13.03], [7.3, 2.43, 13.03], [6.01, 3.27, 13.9], [8.6, 1.59, 13.9], [8.6, 4.03, 14.8], [6.01, 0.84, 14.8], [4.87, 2.43, 15.67], [7.3, 0.0, 15.67], [8.14, 1.3, 16.54], [6.46, 3.57, 16.54], [8.9, 3.57, 17.44], [5.71, 1.3, 17.44], [7.3, 2.43, 18.31], [4.87, 0.0, 18.31], [8.44, 0.84, 19.17], [6.17, 4.03, 19.17], [6.17, 1.59, 20.09], [8.41, 3.28, 20.11], [7.3, 4.87, 20.97], [0.01, 2.47, 20.94], [5.74, 3.73, 21.8], [8.89, 1.19, 21.83], [6.42, 1.13, 22.74], [8.21, 3.67, 22.9], [4.81, 9.67, 23.46], [7.34, 2.35, 23.67], [6.08, 3.29, 24.48], [8.34, 1.17, 24.62], [8.69, 8.5, 6.86], [5.91, 6.1, 6.86], [7.3, 7.3, 7.82], [4.87, 4.87, 7.6], [8.49, 5.75, 8.53], [6.12, 8.85, 8.53], [6.19, 6.46, 9.56], [8.42, 8.14, 9.56], [7.3, 9.74, 10.38], [9.74, 7.3, 10.39], [5.71, 8.61, 11.24], [8.89, 6.0, 11.24], [6.46, 6.01, 12.16], [8.14, 8.6, 12.16], [4.87, 4.87, 13.03], [7.3, 7.3, 13.03], [6.01, 8.14, 13.9], [8.6, 6.46, 13.9], [8.6, 8.9, 14.8], [6.01, 5.71, 14.8], [4.87, 7.3, 15.67], [7.3, 4.87, 15.67], [8.14, 6.17, 16.54], [6.46, 8.44, 16.54], [8.9, 8.44, 17.44], [5.71, 6.17, 17.44], [7.3, 7.3, 18.31], [4.87, 4.87, 18.31], [8.44, 5.71, 19.17], [6.17, 8.9, 19.17], [6.19, 6.46, 20.11], [8.43, 8.15, 20.09], [7.3, 0.0, 20.94], [0.0, 7.3, 20.94], [5.72, 8.54, 21.83], [8.87, 6.01, 21.8], [6.4, 6.06, 22.89], [8.19, 8.6, 22.74], [4.74, 4.85, 23.5], [7.27, 7.38, 23.66], [6.27, 8.56, 24.62], [8.53, 6.44, 24.48], [3.62, 8.64, 46.9], [1.23, 1.07, 46.9], [0.04, 1.91, 45.73], [4.82, 7.82, 45.73], [7.29, 4.86, 45.32], [2.43, 9.73, 45.76], [5.59, 6.02, 45.02], [1.01, 8.36, 44.71], [3.84, 1.36, 44.71], [8.99, 3.7, 45.02], [6.24, 8.77, 44.71], [8.35, 0.96, 44.72], [1.19, 1.3, 44.22], [8.28, 6.1, 44.23], [3.66, 8.41, 44.22], [6.31, 3.62, 44.23], [4.94, 0.13, 43.54], [9.65, 9.59, 43.54], [9.6, 4.83, 43.33], [4.99, 4.89, 43.34], [7.66, 2.32, 43.43], [2.13, 7.56, 43.31], [6.93, 7.4, 43.43], [2.72, 2.16, 43.31], [8.43, 8.29, 42.43], [1.26, 3.51, 42.49], [6.16, 1.43, 42.43], [3.59, 6.21, 42.49], [8.35, 3.91, 42.12], [6.24, 5.81, 42.12], [3.53, 0.86, 42.04], [1.32, 8.86, 42.04], [3.92, 3.56, 42.18], [8.8, 1.23, 42.01], [5.79, 8.49, 42.0], [0.93, 6.16, 42.18], [2.43, 4.86, 41.35], [7.29, 9.73, 41.28], [9.71, 7.64, 40.94], [4.86, 6.98, 40.95], [4.87, 2.07, 40.94], [9.73, 2.73, 40.95], [2.42, 9.73, 40.55], [7.29, 4.86, 40.58], [0.91, 1.26, 39.87], [5.78, 3.58, 39.87], [8.81, 6.13, 39.87], [3.94, 8.46, 39.87], [6.24, 0.92, 39.77], [8.34, 8.8, 39.77], [1.37, 3.93, 39.77], [3.48, 5.78, 39.77], [6.14, 6.24, 39.43], [3.58, 1.38, 39.43], [8.45, 3.47, 39.43], [1.27, 8.34, 39.43], [9.73, 4.86, 38.47], [4.86, 4.86, 38.47], [4.86, 9.72, 38.47], [9.73, 9.73, 38.47], [2.78, 7.29, 38.47], [6.94, 2.43, 38.47], [2.08, 2.43, 38.47], [7.65, 7.29, 38.47], [3.58, 3.47, 37.51], [6.14, 8.34, 37.51], [1.27, 6.24, 37.51], [8.45, 1.38, 37.51], [3.47, 8.79, 37.17], [1.38, 0.92, 37.17], [8.35, 5.78, 37.16], [6.24, 3.93, 37.16], [8.81, 8.46, 37.07], [3.94, 6.13, 37.07], [0.91, 3.58, 37.07], [5.78, 1.26, 37.07], [7.29, 9.73, 36.34], [2.43, 4.86, 36.33], [4.86, 2.77, 35.98], [9.73, 2.08, 35.99], [9.73, 6.94, 35.98], [4.86, 7.64, 35.98], [7.29, 4.86, 35.63], [2.42, 9.73, 35.63], [5.78, 6.13, 34.9], [0.91, 8.45, 34.9], [3.94, 1.26, 34.9], [8.81, 3.59, 34.9], [1.38, 5.79, 34.8], [3.47, 3.93, 34.8], [6.24, 8.8, 34.8], [8.35, 0.92, 34.8], [1.27, 1.38, 34.46], [8.45, 6.25, 34.46], [3.58, 8.34, 34.46], [6.14, 3.47, 34.46], [4.86, 9.73, 33.5], [9.73, 9.73, 33.5], [9.73, 4.86, 33.5], [4.86, 4.86, 33.5], [7.64, 2.42, 33.5], [2.07, 7.29, 33.5], [6.94, 7.3, 33.5], [2.78, 2.42, 33.5], [8.45, 8.34, 32.54], [1.27, 3.47, 32.54], [6.14, 1.38, 32.54], [3.58, 6.25, 32.54], [8.34, 3.93, 32.2], [6.25, 5.79, 32.2], [3.48, 0.92, 32.2], [1.37, 8.8, 32.2], [3.94, 3.59, 32.1], [8.81, 1.26, 32.1], [5.78, 8.45, 32.1], [0.91, 6.13, 32.1], [2.42, 4.86, 31.43], [7.29, 9.73, 31.39], [9.72, 7.61, 31.0], [4.88, 6.93, 31.01], [4.86, 2.1, 31.0], [9.71, 2.79, 31.01], [2.43, 9.73, 30.6], [7.29, 4.86, 30.67], [0.93, 1.3, 29.78], [5.79, 3.6, 29.97], [8.8, 6.11, 29.97], [3.93, 8.42, 29.78], [6.26, 0.93, 29.87], [8.33, 8.78, 29.87], [1.34, 4.0, 29.93], [3.51, 5.72, 29.93], [6.15, 6.27, 29.53], [3.6, 1.34, 29.48], [8.44, 3.44, 29.53], [1.25, 8.37, 29.48], [9.64, 4.81, 28.44], [4.94, 4.91, 28.44], [5.06, 9.72, 28.61], [9.52, 0.0, 28.61], [2.72, 7.04, 28.67], [6.96, 2.48, 28.5], [2.13, 2.67, 28.68], [7.62, 7.23, 28.49], [3.63, 3.48, 27.63], [6.3, 8.49, 27.68], [1.22, 6.22, 27.63], [8.29, 1.23, 27.68], [8.39, 5.87, 27.27], [6.2, 3.85, 27.28], [8.93, 8.56, 27.03], [3.83, 6.15, 27.3], [1.02, 3.55, 27.3], [5.66, 1.16, 27.03], [7.29, 9.73, 26.41], [2.42, 4.85, 26.44], [4.92, 2.8, 26.13], [9.68, 6.93, 26.14], [1.31, 5.88, 25.0], [3.57, 3.87, 24.99]], "relaxed_positions_A": [[3.82, 3.63, 6.86], [1.04, 1.23, 6.86], [2.43, 2.43, 7.82], [9.74, 9.74, 7.6], [3.62, 0.88, 8.53], [1.25, 3.98, 8.53], [1.32, 1.59, 9.56], [3.55, 3.28, 9.56], [2.43, 4.87, 10.38], [4.87, 2.43, 10.39], [0.84, 3.74, 11.24], [4.03, 1.13, 11.24], [1.59, 1.14, 12.16], [3.27, 3.73, 12.16], [0.0, 0.0, 13.03], [2.43, 2.43, 13.03], [1.14, 3.27, 13.9], [3.73, 1.59, 13.9], [3.73, 4.03, 14.8], [1.14, 0.84, 14.8], [0.0, 2.43, 15.67], [2.43, 0.0, 15.67], [3.27, 1.3, 16.54], [1.59, 3.57, 16.54], [4.03, 3.57, 17.44], [0.84, 1.3, 17.44], [2.43, 2.43, 18.31], [0.0, 0.0, 18.31], [3.57, 0.84, 19.17], [1.3, 4.03, 19.17], [1.3, 1.6, 20.12], [3.6, 3.27, 20.03], [2.43, 4.87, 20.9], [4.86, 2.44, 20.95], [0.81, 3.82, 21.74], [4.06, 1.09, 21.78], [1.65, 1.18, 22.86], [3.29, 3.62, 22.56], [0.06, 0.07, 23.48], [2.56, 2.55, 23.83], [1.04, 3.27, 24.38], [3.75, 1.34, 24.56], [3.82, 8.5, 6.86], [1.04, 6.1, 6.86], [2.43, 7.3, 7.82], [9.74, 4.87, 7.6], [3.62, 5.75, 8.53], [1.25, 8.85, 8.53], [1.32, 6.46, 9.56], [3.55, 8.14, 9.56], [2.43, 9.74, 10.38], [4.87, 7.3, 10.39], [0.84, 8.61, 11.24], [4.03, 6.0, 11.24], [1.59, 6.01, 12.16], [3.27, 8.6, 12.16], [0.0, 4.87, 13.03], [2.43, 7.3, 13.03], [1.14, 8.14, 13.9], [3.73, 6.46, 13.9], [3.73, 8.9, 14.8], [1.14, 5.71, 14.8], [0.0, 7.3, 15.67], [2.43, 4.87, 15.67], [3.27, 6.17, 16.54], [1.59, 8.44, 16.54], [4.03, 8.44, 17.44], [0.84, 6.17, 17.44], [2.43, 7.3, 18.31], [0.0, 4.87, 18.31], [3.57, 5.71, 19.17], [1.3, 8.9, 19.17], [1.27, 6.47, 20.03], [3.57, 8.14, 20.12], [2.43, 9.74, 20.98], [4.86, 7.27, 20.95], [0.81, 8.65, 21.78], [4.06, 5.92, 21.74], [1.58, 6.12, 22.56], [3.22, 8.56, 22.86], [0.13, 4.89, 23.51], [2.31, 7.19, 23.83], [1.12, 8.4, 24.56], [3.84, 6.48, 24.37], [8.69, 3.63, 6.86], [5.91, 1.23, 6.86], [7.3, 2.43, 7.82], [4.87, 9.74, 7.6], [8.49, 0.88, 8.53], [6.12, 3.98, 8.53], [6.19, 1.59, 9.56], [8.42, 3.28, 9.56], [7.3, 4.87, 10.38], [9.74, 2.43, 10.39], [5.71, 3.74, 11.24], [8.89, 1.13, 11.24], [6.46, 1.14, 12.16], [8.14, 3.73, 12.16], [4.87, 0.0, 13.03], [7.3, 2.43, 13.03], [6.01, 3.27, 13.9], [8.6, 1.59, 13.9], [8.6, 4.03, 14.8], [6.01, 0.84, 14.8], [4.87, 2.43, 15.67], [7.3, 0.0, 15.67], [8.14, 1.3, 16.54], [6.46, 3.57, 16.54], [8.9, 3.57, 17.44], [5.71, 1.3, 17.44], [7.3, 2.43, 18.31], [4.87, 0.0, 18.31], [8.44, 0.84, 19.17], [6.17, 4.03, 19.17], [6.17, 1.59, 20.09], [8.42, 3.28, 20.1], [7.3, 4.87, 20.98], [0.01, 2.47, 20.95], [5.74, 3.72, 21.81], [8.89, 1.19, 21.83], [6.41, 1.14, 22.74], [8.21, 3.67, 22.89], [4.81, 9.67, 23.48], [7.33, 2.35, 23.67], [6.07, 3.28, 24.48], [8.34, 1.18, 24.61], [8.69, 8.5, 6.86], [5.91, 6.1, 6.86], [7.3, 7.3, 7.82], [4.87, 4.87, 7.6], [8.49, 5.75, 8.53], [6.12, 8.85, 8.53], [6.19, 6.46, 9.56], [8.42, 8.14, 9.56], [7.3, 9.74, 10.38], [9.74, 7.3, 10.39], [5.71, 8.61, 11.24], [8.89, 6.0, 11.24], [6.46, 6.01, 12.16], [8.14, 8.6, 12.16], [4.87, 4.87, 13.03], [7.3, 7.3, 13.03], [6.01, 8.14, 13.9], [8.6, 6.46, 13.9], [8.6, 8.9, 14.8], [6.01, 5.71, 14.8], [4.87, 7.3, 15.67], [7.3, 4.87, 15.67], [8.14, 6.17, 16.54], [6.46, 8.44, 16.54], [8.9, 8.44, 17.44], [5.71, 6.17, 17.44], [7.3, 7.3, 18.31], [4.87, 4.87, 18.31], [8.44, 5.71, 19.17], [6.17, 8.9, 19.17], [6.19, 6.45, 20.1], [8.44, 8.15, 20.09], [7.3, 0.0, 20.95], [0.0, 7.3, 20.95], [5.72, 8.54, 21.83], [8.86, 6.01, 21.8], [6.4, 6.06, 22.89], [8.19, 8.6, 22.74], [4.74, 4.85, 23.52], [7.27, 7.38, 23.67], [6.27, 8.56, 24.61], [8.53, 6.45, 24.48], [3.62, 8.64, 46.91], [1.23, 1.08, 46.91], [0.04, 1.91, 45.74], [4.82, 7.82, 45.74], [7.29, 4.86, 45.33], [2.43, 9.73, 45.77], [5.6, 6.02, 45.03], [1.01, 8.36, 44.73], [3.84, 1.36, 44.72], [8.99, 3.71, 45.03], [6.24, 8.77, 44.73], [8.35, 0.96, 44.74], [1.19, 1.3, 44.24], [8.28, 6.1, 44.24], [3.66, 8.41, 44.24], [6.31, 3.62, 44.25], [4.94, 0.13, 43.55], [9.65, 9.59, 43.56], [9.6, 4.83, 43.35], [4.99, 4.89, 43.35], [7.66, 2.32, 43.45], [2.13, 7.56, 43.33], [6.93, 7.4, 43.44], [2.72, 2.16, 43.33], [8.43, 8.29, 42.44], [1.26, 3.51, 42.5], [6.16, 1.43, 42.44], [3.59, 6.21, 42.5], [8.35, 3.91, 42.13], [6.24, 5.81, 42.13], [3.53, 0.86, 42.06], [1.32, 8.86, 42.06], [3.92, 3.56, 42.19], [8.8, 1.23, 42.02], [5.79, 8.49, 42.02], [0.93, 6.16, 42.2], [2.43, 4.86, 41.37], [7.29, 9.73, 41.29], [9.71, 7.65, 40.96], [4.86, 6.98, 40.96], [4.87, 2.07, 40.96], [9.73, 2.74, 40.97], [2.42, 9.73, 40.56], [7.29, 4.86, 40.59], [0.91, 1.26, 39.88], [5.78, 3.58, 39.88], [8.81, 6.13, 39.88], [3.94, 8.46, 39.88], [6.25, 0.92, 39.78], [8.34, 8.8, 39.78], [1.37, 3.93, 39.79], [3.48, 5.79, 39.79], [6.14, 6.25, 39.44], [3.58, 1.38, 39.44], [8.45, 3.47, 39.44], [1.27, 8.34, 39.44], [9.73, 4.86, 38.48], [4.86, 4.86, 38.48], [4.86, 9.72, 38.48], [9.73, 9.73, 38.48], [2.78, 7.29, 38.48], [6.94, 2.43, 38.48], [2.08, 2.43, 38.48], [7.65, 7.29, 38.48], [3.58, 3.47, 37.52], [6.14, 8.34, 37.52], [1.27, 6.25, 37.52], [8.45, 1.38, 37.52], [3.47, 8.8, 37.18], [1.38, 0.92, 37.18], [8.35, 5.79, 37.18], [6.24, 3.93, 37.18], [8.81, 8.46, 37.08], [3.94, 6.13, 37.08], [0.91, 3.58, 37.08], [5.78, 1.26, 37.08], [7.3, 9.73, 36.35], [2.43, 4.86, 36.35], [4.86, 2.77, 36.0], [9.73, 2.08, 36.0], [9.73, 6.95, 36.0], [4.86, 7.64, 36.0], [7.29, 4.86, 35.65], [2.43, 9.73, 35.65], [5.78, 6.13, 34.92], [0.91, 8.45, 34.91], [3.94, 1.26, 34.91], [8.81, 3.59, 34.92], [1.38, 5.79, 34.82], [3.47, 3.93, 34.82], [6.24, 8.8, 34.82], [8.35, 0.92, 34.82], [1.27, 1.38, 34.47], [8.45, 6.25, 34.47], [3.58, 8.34, 34.48], [6.14, 3.47, 34.48], [4.86, 9.73, 33.52], [9.73, 9.73, 33.51], [9.73, 4.86, 33.52], [4.86, 4.86, 33.52], [7.64, 2.42, 33.52], [2.08, 7.29, 33.51], [6.94, 7.3, 33.52], [2.78, 2.42, 33.52], [8.45, 8.34, 32.56], [1.27, 3.47, 32.56], [6.14, 1.38, 32.56], [3.58, 6.25, 32.56], [8.34, 3.93, 32.21], [6.25, 5.79, 32.22], [3.48, 0.92, 32.21], [1.37, 8.8, 32.21], [3.94, 3.59, 32.12], [8.81, 1.27, 32.12], [5.78, 8.45, 32.12], [0.91, 6.13, 32.11], [2.43, 4.86, 31.45], [7.29, 9.73, 31.42], [9.73, 7.61, 31.03], [4.88, 6.93, 31.03], [4.86, 2.1, 31.03], [9.71, 2.78, 31.03], [2.43, 9.73, 30.62], [7.29, 4.86, 30.69], [0.93, 1.3, 29.8], [5.79, 3.6, 29.98], [8.8, 6.11, 29.98], [3.93, 8.42, 29.8], [6.26, 0.93, 29.88], [8.33, 8.79, 29.88], [1.34, 4.0, 29.94], [3.51, 5.72, 29.94], [6.15, 6.27, 29.54], [3.6, 1.35, 29.49], [8.44, 3.45, 29.54], [1.25, 8.37, 29.49], [9.65, 4.8, 28.47], [4.94, 4.91, 28.47], [5.05, 9.73, 28.63], [9.54, -0.01, 28.63], [2.73, 7.05, 28.69], [6.96, 2.48, 28.53], [2.12, 2.67, 28.69], [7.62, 7.24, 28.53], [3.63, 3.5, 27.64], [6.31, 8.5, 27.7], [1.23, 6.22, 27.64], [8.28, 1.22, 27.7], [8.39, 5.87, 27.29], [6.21, 3.85, 27.29], [8.95, 8.56, 27.02], [3.83, 6.16, 27.31], [1.02, 3.55, 27.31], [5.65, 1.16, 27.02], [7.3, 9.73, 26.44], [2.42, 4.86, 26.46], [4.92, 2.81, 26.17], [9.67, 6.92, 26.17], [1.31, 5.87, 24.99], [3.56, 3.87, 24.99]], "largest_force_eV_per_A": 0.06}, "notes_on_the_results": {"warnings": ["Sc₂O₃'s bare levels, and so the dipole, are those of its partly filled plane, and may be far from a real surface's. So may the line-up, where the crystals hardly bond."]}, "run_times": ["structure search with the learned potential PET-MAD and D3 (328 atoms): 1,397 s on 16 vCPUs (AMD EPYC).", "r²SCAN+rVV10 potentials and edges of a bulk crystal in our DFT code, 2 runs (12 to 40 atoms): 6 to 10 s each on 16 vCPUs (AMD EPYC, Intel Xeon).", "HSE06 band edges of a bulk crystal in our DFT code (12 atoms): 14 s on 16 vCPUs (AMD EPYC).", "HSE06 band edges of a bulk crystal in our DFT code (40 atoms): 41 s on 60 vCPUs (AMD EPYC).", "r²SCAN+rVV10 relaxation of a slab in our DFT code, 5 runs (160 to 328 atoms): 197 to 3,658 s each on 16 vCPUs (AMD EPYC, Intel Xeon).", "r²SCAN+rVV10 single point of a slab in our DFT code, 5 runs (160 to 328 atoms): 77 to 365 s each on 16 vCPUs (Intel Xeon)."]}